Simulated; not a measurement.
{"material": "P4₂/mnm PbO₂(100) on Fd-3m Ge(110)", "family": "junctions of semiconductors and insulators", "design": {"substrate": "Ge", "film": "PbO2", "fit": 1}, "method": "Our DFT code. r²SCAN+rVV10 with PAW at 480 eV and a dipole correction, on two stoichiometric slabs that meet at one interface, in vacuum. A metal's slab is about 12 Å thick, and another's about 18 to 22 Å, or less in the densest crystals. The learned potential PET-MAD, with D3, thins the strained film, relaxes each slab's far face, and searches the placings of a few stored endings. It moves a magnetic metal, and some other magnets, only as a whole, and those thin as a usual metal does. For up to three pairs of endings, DFT then relaxes up to 6 Å on each side of the interface, with the rest of the film rigid, and the same atoms of each slab alone. The values are those of the pair with the highest work of separation less the cost of its two cuts, which is the potential's less what the bare slabs gain in DFT. Band edges are the unstrained bulk crystals' in HSE06, plus spin–orbit shifts from r²SCAN in VASP where an element is as heavy as Cu (in a magnet, only with Se, Br, Te or I). They are lined up by the atoms' potentials in each slab's middle, and followed to the interface along any field there. Where a metal's carriers enter r²SCAN's own bands, they are read just behind the relaxed atoms. The crystals were relaxed once beforehand in VASP's r²SCAN+rVV10, and PET-MAD ranked their faces.", "check_against_measurements": {"summary": "The valence offsets were compared with published measurements on 103 pairs, whatever face was measured, and the conduction offsets on 40, many of them derived from measured gaps. They were 0.91 and 0.93 eV off (root mean square). Half of the valence offsets were within 0.38 eV, but 19 missed by over 1 eV, and the worst by 3.9 eV. Sorted afterwards, those with a face that is said to be made neutral by a partly filled plane, or with a warning of a field, did no better than predicting no change, and those with a gap of over 6 eV were about 1.2 eV off. The work and the dipole are unchecked. About a fifth of the library was added after this comparison: most of its magnets, ordered alloys and semimetals, every crystal of over 24 atoms, and those with Pr, Nd or a noble gas.", "properties": {"valence offset": {"bar": "missed, with a mean error in a change of 0.92 eV, against a bar of 0.35 and 1.76 for predicting no change", "least_change_taken_as_resolved": "0.95 eV"}, "conduction offset": {"bar": "missed, with a mean error in a change of 0.70 eV, against a bar of 0.35 and 1.42 for predicting no change", "least_change_taken_as_resolved": "0.95 eV"}}}, "known_limit": "Our DFT code often warns that a k-mesh, which is shifted off Γ, lacks the crystal's symmetry. For 107 bulk crystals with that warning, the HSE06 gaps were within 0.1 eV of VASP's. Its effect on the slabs is untested.", "no_result": "PbO₂ has no gap in HSE06 with spin–orbit coupling.", "run_times": ["structure search with the learned potential PET-MAD and D3 (180 atoms): 682 s on 16 vCPUs (AMD EPYC).", "r²SCAN+rVV10 potentials and edges of a bulk crystal in our DFT code, 2 runs (2 to 6 atoms): 3 to 19 s each on 16 vCPUs (AMD EPYC, Intel Xeon).", "HSE06 band edges of a bulk crystal in our DFT code, 2 runs (2 to 6 atoms): 4 to 9 s each on 16 vCPUs (AMD EPYC)."]}